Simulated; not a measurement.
{"property": "local vibrational modes of a defect", "host": "θ-Al₂O₃", "formula": "Al2O3", "defect": "an interstitial H paired with an interstitial H", "symbol": "H_i–H_i", "charge": "0", "space_group_of_the_host": "C2/m", "series": ["Local modes of an interstitial H paired with another defect, in θ-Al₂O₃", "Local modes of H_i–H_i in θ-Al₂O₃, by charge", "Local modes of H_i–H_i(0) across hosts"], "method": "Every value is calculated by DFT, and not measured, in the plane-wave PAW program VASP 6.6.1, and is in the meta-GGA r²SCAN unless it's under another method's name. The cell has 100 sites, on the lattice of r²SCAN in our DFT code, with one mean-value k-point, a cutoff of 500 eV and the PAW files Al, H_GW and O_GW_new. Each run began with a rough one in PBEsol. The form and spin that it starts from were the lowest at this charge in HSE06, in a search of many sites, shapes and spins in our DFT code, on an earlier build, in which this charge is stable for some Fermi levels. That leaves out states whose carrier spreads into the host's bands. Such a search misses a lower form in about 4% of cases. r²SCAN relaxed that start, and moved each light atom (H#2 and H#1) by ±0.02 Å along three axes. The other force constants began as the perfect supercell's in r²SCAN, with guessed springs for new bonds. Those that a local mode needs were then calculated, by further moves along it, until at least 95% of it lay along calculated moves. That analysis is by our own code. To compare methods, the screened hybrid HSE06 and the GGAs PBEsol and RPBE were each set to relax the defect in that cell, and to move it there along the highest of those modes, up to three (only the highest of a degenerate set), allowing for a small change in their shape. All keep that one lattice. Each method's own would change its values. A stretch's anharmonic levels solve Schrödinger's equation on r²SCAN's curve along that mode alone. That leaves out its coupling to bends, rotation and the neighbours' own motion, which matters most for H between two atoms or in a strong hydrogen bond. There is no dispersion term, spin–orbit coupling, temperature or zero-point expansion of the lattice.", "lab_check": "For modes of H, r²SCAN passed a check against 43 measured lines, mostly stretches, in Si, Ge, III–V and II–VI compounds and oxides. Taking the anharmonic fundamental where one is given, it was 3.3% off on average and 12% at worst, and its changes between defects in one host were 15% off, with the right sign in all 61 that were over 3%. Ten of those stretches have only a harmonic value, which was 5% too high on average. With the same anharmonic shifts, HSE06 was about 4% off (mostly too high), PBEsol 6% (mostly too low) and RPBE 3%. Over both H and heavier atoms, 45 isotope shifts were 4.6% off. Most of the measured lines were read in abstracts, reviews and tables, and no mode in a gap of the host's bands was among them.", "known_error": "In 95 defects in oxides, nitrides and other crystals with wide gaps, a cell of about twice this size changed local modes by 0.5% on average and 2.6% at most, but for one that relaxed otherwise. A 2×2×2 k-mesh changed those of about 120 defects by 0.2% on average and 3% at most. Harder PAW files at 950 eV changed 115 defects' modes by 0.5% on average and 7% at most. Moving every atom changed three defects' by at most 0.2%. A mode near a band's edge can count as local in one cell and not in another, and one can be missed if it's weakly localised, above all in a gap, or if it lies mostly on a displaced neighbour. Under 1,000 cm⁻¹ HSE06's values, which come from its forces, are now and then rough. ", "definitions": "A local mode here lies outside the perfect crystal's phonon bands (over 1% above their top, or in a gap and 2.5% clear of them), and has at least 30% of its kinetic energy on the light atoms and their neighbours. The defect's other atoms may have modes of their own, which are given apart, and only where they were calculated and lie over 2% above the bands. The point group is that of the atoms within about 3 Å of the defect, to 0.05 Å. Modes that it makes degenerate are given as one, at their mean, since the cell's shape and its k-points can split them, and can lower the point group too. Wavenumbers are harmonic unless they're called anharmonic, and are for each element's commonest isotope. Whether a mode shows in infrared absorption or Raman scattering isn't calculated. A light atom's force constants and own wavenumbers are with every other atom held, along its three principal axes, and aren't lines of a spectrum. Its quartiles are those of the wavenumbers among which its kinetic energy along that axis is shared once all atoms move. Inside the host's bands these are rough, since they rest mostly on the perfect crystal's force constants, and are no sharp lines. A small v is a vacancy.", "structure_in_r²SCAN": {"shape": "One H lies between the sites, with 1 H at 0.73 Å, 3 O at 1.88 to 1.96 Å and 2 Al at 1.91 Å. One H lies between the sites, with 1 H at 0.73 Å, 4 O at 1.90 to 2.27 Å and 2 Al at 1.90 to 1.91 Å. Those two atoms are 0.73 Å apart.", "point_group": "Cs", "atoms_Å": {"H#1": "0.000 0.000 0.000", "H#2": "-0.244 0.004 0.693", "Al#3": "-1.264 1.434 -0.044", "Al#4": "-1.263 -1.432 -0.043"}, "largest_force_left_eV/Å": 0.008}, "electrons_in_r²SCAN": {"net_spin_μB": 0, "least_gap_within_one_spin_at_the_k_point_eV": 6.36, "energies_of_other_net_spins_above_it_unrelaxed_eV": {"2 μB": 6.34}}, "top_of_the_host's_phonon_bands_in_r²SCAN": "955 cm⁻¹, from the force constants of a perfect cell of 190 sites. Those lack the long-range field of the longest longitudinal optical waves, which may lie higher, or in a gap. Without that field a gap among the optical bands can also close, and a mode in it then isn't listed.", "local_modes": [{"r²SCAN_wavenumber_cm⁻¹": 4413, "degeneracy": 1, "lies": "362% above the host's phonon bands", "motion": "It mainly stretches H#2–H#1.", "shares_of_its_kinetic_energy": {"H#1": 0.5, "H#2": 0.5}, "moves_for_a_longest_of_1": {"H#1": "0.35 0.00 -0.94", "H#2": "-0.32 0.00 0.95"}, "changes_of_bonds_with_those_moves": {"H#1–H#2": 2.0, "H#2–Al#3": 0.19, "H#2–Al#4": 0.2, "H#1–Al#4": 0.21, "H#1–Al#3": 0.21}, "isotopes_in_r²SCAN": [{"change": "D in place of H at H#2 and H#1", "wavenumber_cm⁻¹": 3122, "shift_cm⁻¹": -1290.9, "ratio_of_H's_to_D's": 1.413}], "anharmonic_in_r²SCAN": {"fundamental_cm⁻¹": 4208, "change_from_the_harmonic_%": -4.6, "first_overtone_cm⁻¹": 8214, "fundamental_with_D_cm⁻¹": 3020, "ratio_of_H's_to_D's": 1.393, "change_in_H#2–H#1_in_Å_and_energy_in_eV": ["-0.313 4.289", "-0.157 0.650", "0.000 0.000", "0.157 0.326", "0.313 0.998", "0.470 1.767", "0.627 2.539"]}, "by_method_cm⁻¹": {"r²SCAN": 4413, "HSE06": 4428, "PBEsol": 4113, "RPBE": 4308, "r²SCAN on a shifted 2×2×2 k-mesh": 4436}, "methods'_range_as_%_of_their_mean": 7.3}, {"r²SCAN_wavenumber_cm⁻¹": 1290, "degeneracy": 1, "lies": "35% above the host's phonon bands", "motion": "The H₂ molecule mainly rattles as a whole.", "shares_of_its_kinetic_energy": {"H#2": 0.49, "H#1": 0.45}, "moves_for_a_longest_of_1": {"H#1": "0.95 0.00 0.09", "H#2": "1.00 -0.01 0.07"}, "changes_of_bonds_with_those_moves": {"H#2–Al#3": 0.59, "H#2–Al#4": 0.57, "H#1–Al#4": 0.65, "H#1–Al#3": 0.65}, "isotopes_in_r²SCAN": [{"change": "D in place of H at H#2 and H#1", "no_value": "It then mixes with other modes, or no longer counts as local."}], "by_method_cm⁻¹": {"r²SCAN": 1290, "HSE06": 1276, "PBEsol": 1264, "RPBE": 1280, "r²SCAN on a shifted 2×2×2 k-mesh": 1290}, "methods'_range_as_%_of_their_mean": 2.1}, {"r²SCAN_wavenumber_cm⁻¹": 1101, "degeneracy": 1, "lies": "15% above the host's phonon bands", "motion": "The H₂ molecule both rattles and turns, and its turning is far from harmonic.", "shares_of_its_kinetic_energy": {"H#1": 0.93}, "moves_for_a_longest_of_1": {"H#1": "0.00 -1.00 0.00", "H#2": "0.00 0.07 -0.01"}, "changes_of_bonds_with_those_moves": {"H#1–Al#4": -0.76, "H#1–Al#3": 0.76}, "isotopes_in_r²SCAN": [{"change": "D in place of H at H#2 and H#1", "no_value": "It then mixes with other modes, or no longer counts as local."}], "by_method_cm⁻¹": {"r²SCAN": 1101, "HSE06": 1103, "PBEsol": 1088, "RPBE": 1106, "r²SCAN on a shifted 2×2×2 k-mesh": 1103}, "methods'_range_as_%_of_their_mean": 1.6}, {"r²SCAN_wavenumber_cm⁻¹": 1030, "degeneracy": 1, "lies": "8% above the host's phonon bands", "motion": "The H₂ molecule mainly rattles as a whole.", "shares_of_its_kinetic_energy": {"H#2": 0.53, "H#1": 0.36}, "moves_for_a_longest_of_1": {"H#1": "-0.48 -0.01 0.67", "H#2": "0.31 -0.08 0.95"}, "changes_of_bonds_with_those_moves": {"H#2–Al#3": 0.6, "H#2–Al#4": 0.47, "H#1–Al#4": -0.3, "H#1–Al#3": -0.29}, "isotopes_in_r²SCAN": [{"change": "D in place of H at H#2 and H#1", "no_value": "It then mixes with other modes, or no longer counts as local."}]}, {"r²SCAN_wavenumber_cm⁻¹": 983, "degeneracy": 1, "lies": "3% above the host's phonon bands, but so near them that the longest longitudinal optical waves, which the cell lacks, may reach it", "motion": "The H₂ molecule both rattles and turns, and its turning is far from harmonic.", "shares_of_its_kinetic_energy": {"H#2": 0.76, "Al#3": 0.02, "Al#4": 0.02}, "moves_for_a_longest_of_1": {"H#2": "0.02 1.00 0.05"}, "changes_of_bonds_with_those_moves": {"H#2–Al#3": -0.75, "H#2–Al#4": 0.8}, "isotopes_in_r²SCAN": [{"change": "D in place of H at H#2 and H#1", "no_value": "It then mixes with other modes, or no longer counts as local."}]}], "light_atoms_in_r²SCAN": [{"atom": "H#2", "neighbours_Å": {"H#1": 0.734, "Al#3": 1.905, "Al#4": 1.908}, "principal_axes": [{"axis": "-0.32 0.00 0.95", "force_constant_eV/Å²": 37.7, "own_wavenumber_cm⁻¹": 3190}, {"axis": "0.95 -0.04 0.32", "force_constant_eV/Å²": 4.11, "own_wavenumber_cm⁻¹": 1054}, {"axis": "-0.04 -1.00 -0.01", "force_constant_eV/Å²": 3.25, "own_wavenumber_cm⁻¹": 936}], "harmonic_zero_point_energy_saved_by_D_meV": 81}, {"atom": "H#1", "neighbours_Å": {"H#2": 0.734, "Al#4": 1.91, "Al#3": 1.912}, "principal_axes": [{"axis": "-0.37 0.00 0.93", "force_constant_eV/Å²": 37.8, "own_wavenumber_cm⁻¹": 3195}, {"axis": "-0.01 -1.00 0.00", "force_constant_eV/Å²": 4.26, "own_wavenumber_cm⁻¹": 1073}, {"axis": "0.93 0.00 0.37", "force_constant_eV/Å²": 3.38, "own_wavenumber_cm⁻¹": 955}], "harmonic_zero_point_energy_saved_by_D_meV": 82}], "bonds_by_method_Å": {"H#1–H#2": {"r²SCAN": 0.734, "HSE06": 0.738, "PBEsol": 0.763, "RPBE": 0.742, "r²SCAN on a shifted 2×2×2 k-mesh": 0.734}}, "host_crystal": {"primitive_cell_Å": ["0.0000 2.9100 0.0000", "-1.3533 0.0000 5.4554", "5.9045 -1.4550 -0.0128"], "supercell_matrices": {"100 sites": [[-2, 1, 1], [-3, -1, -1], [0, -2, 0]]}}, "run_times": ["r²SCAN relaxation, force constants and local modes, in VASP, in the small cell (102 atoms): 2,414 s on 16 vCPUs (Intel Xeon).", "HSE06 relaxation and displacements, in VASP, in the small cell (102 atoms): 1,593 s on 32 vCPUs (AMD EPYC).", "PBEsol relaxation and displacements, in VASP, in the small cell (102 atoms): 263 s on 16 vCPUs (Intel Xeon).", "RPBE relaxation and displacements, in VASP, in the small cell (102 atoms): 357 s on 16 vCPUs (Intel Xeon).", "r²SCAN relaxation and displacements, in VASP, in the small cell, on a 2×2×2 k-mesh (102 atoms): 1,205 s on 16 vCPUs (AMD EPYC).", "r²SCAN single point at another spin, in VASP, in the small cell (102 atoms): 211 s on 16 vCPUs (AMD EPYC)."]}